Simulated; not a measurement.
{"formula": "Ta2Co12P7", "space_group": "P-6", "property": "orbital make-up of the electronic states", "method": {"name": "r²SCAN, with Löwdin's projections of the states", "program": "our DFT code", "known_error": "In our tests on 61 crystals, our DFT code and VASP agreed within 0.05 eV on a centre and 1 point on a share nine times in ten, but another choice of orbitals often changes a share by 10 to 60% of itself, and typically moves a centre by 0.1 eV, or by 0.3 for an early metal's d and 0.7 for a metal's p."}, "notes": ["Our DFT code projects the states on free atoms' orbitals, made orthogonal by Löwdin's method, and our own script averages over energy, so counts and shares are approximate.", "A shell's centre is the mean energy of the middle 80% of its filled states, over all its element's atoms, and its marks are the means around their 10% and 90% points. Its count includes its share of the bonds, so a formally empty shell has one too.", "Energies are from the Fermi level, and states are counted down to −12 eV, or −17 for Ta 5d and P 3p. A shell may have gaps between its marks, so its centre is a mean and needn't be a level. Weight in a distant band can pull a mark far out, and the centre too.", "Densities of states are of both spins, and are converged to about 5%, except beside narrow peaks and in dips. Those at the Fermi level are averaged over about 0.1 eV, so beside a steep edge they take in its tail.", "The rest of the states lies in shells that aren't named, such as most elements' outer s, or in no orbital, as between the atoms. Most metals' empty p shells aren't projected on, so their neighbours' counts and shares take in part of that weight.", "These states are calculated without spin–orbit coupling, which would split Ta 5d.", "The remaining notes are on the crystal's structure and ground state.", "r²SCAN can give a metal moments that are too large, or that the real one lacks, and can choose the wrong order."], "structure": {"cell": {"a": 8.802, "c": 3.486}, "sites": [["Ta", "1a", 0, 0, 0], ["Ta", "1d", "1/3", "2/3", 0.5], ["Co", "3j", 0.1041, 0.4, 0], ["Co", "3j", 0.3892, 0.2125, 0], ["Co", "3k", 0.0535, 0.7739, 0.5], ["Co", "3k", 0.5347, 0.1005, 0.5], ["P", "1e", "2/3", "1/3", 0], ["P", "3j", 0.0804, 0.6287, 0], ["P", "3k", 0.2556, 0.0434, 0.5]], "relaxed_in": "r²SCAN", "starting_structure": "a guess, made by putting other elements into another crystal's structure, and relaxing or resizing it with learned potentials"}, "values": {"filled_shells": {"Ta 5d": {"electrons_per_atom": 4.2, "centre_eV": -3.39, "lower_mark_eV": -8.5, "upper_mark_eV": -0.6}, "Co 3d": {"electrons_per_atom": 7.9, "centre_eV": -2.44, "lower_mark_eV": -5.1, "upper_mark_eV": -0.9}, "P 3p": {"electrons_per_atom": 3.7, "centre_eV": -5.96, "lower_mark_eV": -8.0, "upper_mark_eV": -2.9}}, "states_at_the_fermi_level_per_eV_per_atom": 0.33, "mean_states_per_eV_per_atom_in_ranges_from_the_fermi_level": {"−1.5 to 0 eV": 0.95, "−0.3 to 0 eV": 0.5, "0 to 0.3 eV": 0.17, "0 to 1.5 eV": 0.53}, "shares_at_the_fermi_level_percent": {"Co 3d": 64, "Ta 5d": 20, "P 3p": 11, "the rest": 5}, "states_at_the_fermi_level_per_eV_per_atom_of_its_element": {"Ta 5d": 0.69, "Co 3d": 0.37, "P 3p": 0.11}}, "ground_state": {"method": "r²SCAN", "program": "our DFT code", "energy_above_hull_meV_per_atom": 0, "magnetic_order": "ferromagnetic"}, "notes_on_the_results": {"notes": ["Within 1.5 eV of the Fermi level the density of states, per eV and atom and averaged over about 0.1 eV, is highest (1.64) at −0.95 eV. Within 1.5 eV of the Fermi level it is lowest (0.15) at +0.15 eV."]}, "run_times": {"this_property": ["Our DFT code, r²SCAN single point with density of states (21 atoms, 250 k-points, 1,539-point k-mesh for the density of states, spin-polarised): 3.0 min on 16 vCPUs (AMD EPYC)."]}}